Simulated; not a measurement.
{"series": "Reactions with SiHCl3 in the gas: oxidative addition, by its Si–H", "what_changes": "the precursor, which may be a fragment of one or the product of its earlier exchanges, and may never have been made", "about": "These values are gathered from the members' own records, and the series may have further members that aren't given here. A pair of members is compared in the methods that have both. The methods disagree on it if two put it in opposite orders, each by more than any stated margin, and it's otherwise too close to tell if one is within that margin. Signs are counted likewise. A percentage is null where the mean size is within the margin. Agreement between methods doesn't show that they're right.", "quantities": [{"quantity": "the reaction's enthalpy at 298 K, in kJ/mol", "methods_and_checks": ["Single points in def2-TZVPD in PySCF, on ωB97X-D3(BJ) structures (or in a few cases ωB97X-V's) that the learned potential OrbMol-v2 proposed, with harmonic thermal terms. Each is one reaction of free molecules in the gas, which was listed by rule, and the pair may react faster in another way. Against measurements on small molecules, ωB97M-V missed three of our five marks. Its reaction enthalpies are off by 7 kJ/mol on average (8%) in 27 cases with no transition metal, which passed, and by 20 (24%) in 14 with one, which missed. Its 16 rates of abstraction are off threefold on average, which passed. Its 12 other rates are off twentyfold, and their changes between like cases by 106%, which missed. The worst are its only two of transition metals: Ti(NMe2)4 with NH3 is ten million times too slow, for no known reason, and Fe(CO)4 with H2, which changes spin, 20,000 times too fast. Its 20 activation energies are off by 7 kJ/mol (42%), which missed. In that order CCSD(T), which lacks that Ti case, is off by 6%, 16%, elevenfold, eightfold and 21%. Four more cases have no calculated rate. Nearly all the rates are of silanes and germanes, and none is of Mo, W, Ru, Rh or Ir, nor of an exchange between centres, a silylation, an addition to an oxo or a transfer of O."], "members": [{"note": "Its own record has doubts.", "ωB97M-V": -361.7, "PW6B95-D3(BJ)": -362.4, "PBE0-D3(BJ)": -367.1, "r²SCAN-D4": -363.2}, {"note": "Its own record has doubts.", "ωB97M-V": -360.6, "PW6B95-D3(BJ)": -360.7, "PBE0-D3(BJ)": -366.2, "r²SCAN-D4": -363.5}, {"note": "Its own record has doubts.", "ωB97M-V": -330.1, "PW6B95-D3(BJ)": -318.8, "PBE0-D3(BJ)": -329.9, "r²SCAN-D4": -318.6}, {"ωB97M-V": 149.6, "PW6B95-D3(BJ)": 126.6, "PBE0-D3(BJ)": 125.8, "r²SCAN-D4": 118.5}, {"note": "Its own record has doubts.", "ωB97M-V": -29.2, "PW6B95-D3(BJ)": -18.5, "PBE0-D3(BJ)": -29.9, "r²SCAN-D4": -39.0}, {"note": "Its own record has doubts.", "ωB97M-V": -47.4, "PW6B95-D3(BJ)": -36.8, "PBE0-D3(BJ)": -50.3, "r²SCAN-D4": -53.2}, {"note": "Its own record has doubts.", "ωB97M-V": -96.9, "PW6B95-D3(BJ)": -94.1, "PBE0-D3(BJ)": -106.7, "r²SCAN-D4": -110.5}, {"note": "Its own record has doubts.", "ωB97M-V": -113.5, "PW6B95-D3(BJ)": -107.3, "PBE0-D3(BJ)": -116.9, "r²SCAN-D4": -118.7}, {"note": "Its own record has doubts.", "ωB97M-V": 27.4, "PW6B95-D3(BJ)": 41.7, "PBE0-D3(BJ)": 32.6, "r²SCAN-D4": 35.9}, {"note": "Its own record has doubts.", "ωB97M-V": -206.9, "PW6B95-D3(BJ)": -199.5, "PBE0-D3(BJ)": -214.3, "r²SCAN-D4": -222.7}, {"note": "Its own record has doubts.", "ωB97M-V": -157.1, "PW6B95-D3(BJ)": -147.5, "PBE0-D3(BJ)": -159.9, "r²SCAN-D4": -167.6}, {"note": "Its own record has doubts.", "ωB97M-V": -50.5, "PW6B95-D3(BJ)": -32.5, "PBE0-D3(BJ)": -45.5, "r²SCAN-D4": -45.6}, {"note": "Its own record has doubts.", "ωB97M-V": -213.7, "PW6B95-D3(BJ)": -218.8, "PBE0-D3(BJ)": -229.0, "r²SCAN-D4": -260.9}, {"note": "Its own record has doubts.", "ωB97M-V": -211.2, "PW6B95-D3(BJ)": -216.9, "PBE0-D3(BJ)": -226.4, "r²SCAN-D4": -259.1}, {"note": "Its own record has doubts.", "ωB97M-V": -191.6, "PW6B95-D3(BJ)": -207.7, "PBE0-D3(BJ)": -212.6, "r²SCAN-D4": -253.2}, {"note": "Its own record has doubts.", "ωB97M-V": -162.9, "PW6B95-D3(BJ)": -171.9, "PBE0-D3(BJ)": -180.4, "r²SCAN-D4": -213.3}, {"note": "Its own record has doubts.", "ωB97M-V": -97.8, "PW6B95-D3(BJ)": -84.0, "PBE0-D3(BJ)": -90.2, "r²SCAN-D4": -89.7}, {"note": "Its own record has doubts.", "ωB97M-V": -168.6, "PW6B95-D3(BJ)": -177.9, "PBE0-D3(BJ)": -185.9, "r²SCAN-D4": -219.8}, {"note": "Its own record has doubts.", "ωB97M-V": -55.1, "PW6B95-D3(BJ)": -56.6, "PBE0-D3(BJ)": -65.5, "r²SCAN-D4": -76.3}, {"note": "Its own record has doubts.", "ωB97M-V": -203.4, "PW6B95-D3(BJ)": -209.5, "PBE0-D3(BJ)": -219.1, "r²SCAN-D4": -252.9}, {"note": "Its own record has doubts.", "ωB97M-V": -233.5, "PW6B95-D3(BJ)": -223.4, "PBE0-D3(BJ)": -240.2, "r²SCAN-D4": -249.2}, {"note": "Its own record has doubts.", "ωB97M-V": -81.1, "PW6B95-D3(BJ)": -59.1, "PBE0-D3(BJ)": -73.6, "r²SCAN-D4": -76.6}, {"note": "Its own record has doubts.", "ωB97M-V": -243.8, "PW6B95-D3(BJ)": -245.5, "PBE0-D3(BJ)": -250.8, "r²SCAN-D4": -272.2}, {"note": "Its own record has doubts.", "ωB97M-V": -197.2, "PW6B95-D3(BJ)": -178.5, "PBE0-D3(BJ)": -187.6, "r²SCAN-D4": -184.4}, {"note": "Its own record has doubts.", "ωB97M-V": -253.5, "PW6B95-D3(BJ)": -256.2, "PBE0-D3(BJ)": -260.2, "r²SCAN-D4": -279.2}, {"note": "Its own record has doubts.", "ωB97M-V": -132.4, "PW6B95-D3(BJ)": -119.2, "PBE0-D3(BJ)": -132.6, "r²SCAN-D4": -123.5}]}, {"quantity": "the enthalpy of the fastest path's highest saddle over the free reactants at 298 K, in kJ/mol", "methods_and_checks": ["Single points in def2-TZVPD in PySCF, on ωB97X-D3(BJ) structures (or in a few cases ωB97X-V's) that the learned potential OrbMol-v2 proposed, with harmonic thermal terms. Each is one reaction of free molecules in the gas, which was listed by rule, and the pair may react faster in another way. Against measurements on small molecules, ωB97M-V missed three of our five marks. Its reaction enthalpies are off by 7 kJ/mol on average (8%) in 27 cases with no transition metal, which passed, and by 20 (24%) in 14 with one, which missed. Its 16 rates of abstraction are off threefold on average, which passed. Its 12 other rates are off twentyfold, and their changes between like cases by 106%, which missed. The worst are its only two of transition metals: Ti(NMe2)4 with NH3 is ten million times too slow, for no known reason, and Fe(CO)4 with H2, which changes spin, 20,000 times too fast. Its 20 activation energies are off by 7 kJ/mol (42%), which missed. In that order CCSD(T), which lacks that Ti case, is off by 6%, 16%, elevenfold, eightfold and 21%. Four more cases have no calculated rate. Nearly all the rates are of silanes and germanes, and none is of Mo, W, Ru, Rh or Ir, nor of an exchange between centres, a silylation, an addition to an oxo or a transfer of O."], "members": [{"member": "Pt(CH2CHCH2)2 + SiHCl3 → PtH(CH2CHCH2)2(SiCl3)", "note": "Its own record has doubts.", "ωB97M-V": 28.9, "PW6B95-D3(BJ)": 30.6, "PBE0-D3(BJ)": 23.5, "r²SCAN-D4": 28.0}, {"member": "Pt(CH3)2 + SiHCl3 → PtH(SiCl3)(CH3)2", "note": "Its own record has doubts.", "ωB97M-V": -98.6, "PW6B95-D3(BJ)": -96.4, "PBE0-D3(BJ)": -108.9, "r²SCAN-D4": -113.3}, {"member": "PtCl2(CO)2 + SiHCl3 → PtH(SiCl3)Cl2(CO)2", "note": "Its own record has doubts.", "ωB97M-V": 99.8, "PW6B95-D3(BJ)": 111.0, "PBE0-D3(BJ)": 107.2, "r²SCAN-D4": 117.2}, {"member": "Rh(C2H4)Cp + SiHCl3 → RhH(SiCl3)(C2H4)Cp (Cp is cyclopentadienyl, C5H5)", "note": "Its own record has doubts.", "ωB97M-V": -23.7, "PW6B95-D3(BJ)": -26.0, "PBE0-D3(BJ)": -26.6, "r²SCAN-D4": -28.3}, {"member": "Rh(CH2CHCH2)(CO)2 + SiHCl3 → RhH(CH2CHCH2)(SiCl3)(CO)2", "note": "Its own record has doubts.", "ωB97M-V": -1.6, "PW6B95-D3(BJ)": 2.8, "PBE0-D3(BJ)": -4.7, "r²SCAN-D4": -4.4}, {"member": "RhH(CO)3 + SiHCl3 → RhH2(SiCl3)(CO)3", "note": "Its own record has doubts.", "ωB97M-V": -11.5, "PW6B95-D3(BJ)": -7.9, "PBE0-D3(BJ)": -17.7, "r²SCAN-D4": -22.6}], "agreement": {"margin": 4.0, "all methods": {"on_each_member's_sign": {"agree": 5, "disagree": 0, "too_close_to_tell": 1}, "on_each_pair's_order": {"agree": 15, "disagree": 0}}, "PW6B95-D3(BJ) against ωB97M-V": {"on_each_member's_sign": {"agree": 5, "disagree": 0, "too_close_to_tell": 1}, "on_each_pair's_order": {"agree": 15, "disagree": 0}, "mean_difference": 3.47, "mean_absolute_difference_as_percent_of_the_mean_size": 9.6, "mean_absolute_difference_in_changes_between_members_as_percent_of_their_mean_size": 6.6}, "PBE0-D3(BJ) against ωB97M-V": {"on_each_member's_sign": {"agree": 5, "disagree": 0, "too_close_to_tell": 1}, "on_each_pair's_order": {"agree": 15, "disagree": 0}, "mean_difference": -3.42, "mean_absolute_difference_as_percent_of_the_mean_size": 13.4, "mean_absolute_difference_in_changes_between_members_as_percent_of_their_mean_size": 8.7}, "r²SCAN-D4 against ωB97M-V": {"on_each_member's_sign": {"agree": 5, "disagree": 0, "too_close_to_tell": 1}, "on_each_pair's_order": {"agree": 15, "disagree": 0}, "mean_difference": -2.78, "mean_absolute_difference_as_percent_of_the_mean_size": 19.5, "mean_absolute_difference_in_changes_between_members_as_percent_of_their_mean_size": 16.6}}}]}